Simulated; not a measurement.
{"formula": "SrGd2PdO5", "space_group": "P4/mbm", "property": "Bader charges", "method": {"name": "r²SCAN, with Bader's analysis of the density", "program": "our DFT code", "known_error": "In our tests on over 100 crystals, our DFT code's and VASP's mean charges of an element differed by 0.01 e in the median, and by about 0.3 e at most, in perchlorates, where our DFT code's match a calculation with all the electrons."}, "notes": ["Sites are numbered by element in the order of the structure's list, and are given only where an element's atoms differ by 0.05 e or more.", "A Bader charge is not an oxidation state: in a salt it's usually smaller, and in an alloy it also counts how the atoms share the space.", "Our own script averages the atoms' charges, and gives any maximum of the density on a bond between two like atoms of a non-metal or metalloid to those atoms.", "The remaining notes are on the crystal's structure and ground state.", "The gap in r²SCAN is typically 20 to 30% too narrow, by our tests.", "r²SCAN can choose the wrong magnetic order, or give one to a crystal that really has none."], "structure": {"cell": {"a": 6.542, "c": 5.816}, "sites": [["Sr", "2a", 0, 0, 0], ["Gd", "4h", 0.1727, 0.6727, 0.5], ["Pd", "2d", 0, 0.5, 0], ["O", "2b", 0, 0, 0.5], ["O", "8k", 0.3547, 0.8547, 0.2501]], "relaxed_in": "r²SCAN", "starting_structure": "a guess, made by putting other elements into a known structure and scaling its cell"}, "values": {"mean_charges_e": {"Sr": 1.62, "Gd": 2.1, "Pd": 0.73, "O": -1.31}, "charges_of_unlike_sites_e": {"O1": -1.42, "O2": -1.28}, "mean_basin_volumes_Å3": {"Sr": 17.3, "Gd": 13.6, "Pd": 16.4, "O": 12.7}}, "ground_state": {"method": "r²SCAN", "program": "our DFT code", "energy_above_hull_meV_per_atom": 39, "magnetic_order": "antiferromagnetic"}, "run_times": {"this_property": ["Our DFT code, r²SCAN single point with Bader charges (18 atoms, 144 k-points, spin-polarised): 44 s on 16 vCPUs (Intel Xeon)."]}}